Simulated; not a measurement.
{"series": "Ordered monolayers: R = 1H,1H,2H,2H-perfluorodecyl; bare rutile TiO₂(110); 2.61 molecules per nm²", "what_changes": "the head", "about": "These values are gathered from the members' own records, and the series may have further members that aren't given here. A pair of members is compared in the methods that have both. The methods disagree on it if two put it in opposite orders, each by more than any stated margin, and it's otherwise too close to tell if one is within that margin. Signs are counted likewise. A percentage is null where the mean size is within the margin. Agreement between methods doesn't show that they're right.", "quantities": [{"quantity": "the energy of the equation, per molecule, in eV", "methods_and_checks": ["Plane-wave PAW DFT in VASP 6.6.1, at 0 K with no vibrations. rev-vdW-DF2 relaxed the structures, and r²SCAN+rVV10, optB88-vdW and BEEF-vdW are single points on those. These calculations missed our marks against measured monolayers, as their changes of work function are off by 69 to 87%, mostly too negative, and their energies are unchecked. A second, harder search of 55 random layers found a packing over 0.1 eV lower for 3 of them, by up to 0.3 eV (16%). It moved their changes of work function, which depend strongly on the packing, by about 0.14 eV (12%) on average, and by up to 1.6 eV."], "members": [{"member": "R–COOH → RCOO* + H*", "rev-vdW-DF2": -2.41, "r²SCAN+rVV10": -2.82, "optB88-vdW": -3.01, "BEEF-vdW": -2.11}, {"member": "R–NH₂ → RNH₂*", "rev-vdW-DF2": -2.03, "r²SCAN+rVV10": -2.32, "optB88-vdW": -2.61, "BEEF-vdW": -1.87}, {"member": "R–OH → RO* + H*", "rev-vdW-DF2": -1.78, "r²SCAN+rVV10": -2.07, "optB88-vdW": -2.33, "BEEF-vdW": -1.66}, {"member": "R–PO(OH)₂ → RPO₃H* + H*", "rev-vdW-DF2": -3.2, "r²SCAN+rVV10": -3.66, "optB88-vdW": -3.84, "BEEF-vdW": -2.68}, {"member": "R–SH → RS* + H*", "rev-vdW-DF2": -1.49, "r²SCAN+rVV10": -1.75, "optB88-vdW": -2.02, "BEEF-vdW": -1.27}, {"member": "R–SO₃H → RSO₃* + H*", "rev-vdW-DF2": -2.83, "r²SCAN+rVV10": -3.27, "optB88-vdW": -3.43, "BEEF-vdW": -2.43}], "agreement": {"margin": 0.1, "all methods": {"on_each_member's_sign": {"agree": 6, "disagree": 0}, "on_each_pair's_order": {"agree": 15, "disagree": 0}}, "r²SCAN+rVV10 against rev-vdW-DF2": {"on_each_member's_sign": {"agree": 6, "disagree": 0}, "on_each_pair's_order": {"agree": 15, "disagree": 0}, "mean_difference": -0.358, "mean_absolute_difference_as_percent_of_the_mean_size": 15.6, "mean_absolute_difference_in_changes_between_members_as_percent_of_their_mean_size": 13.0}, "optB88-vdW against rev-vdW-DF2": {"on_each_member's_sign": {"agree": 6, "disagree": 0}, "on_each_pair's_order": {"agree": 15, "disagree": 0}, "mean_difference": -0.583, "mean_absolute_difference_as_percent_of_the_mean_size": 25.5, "mean_absolute_difference_in_changes_between_members_as_percent_of_their_mean_size": 6.0}, "BEEF-vdW against rev-vdW-DF2": {"on_each_member's_sign": {"agree": 6, "disagree": 0}, "on_each_pair's_order": {"agree": 15, "disagree": 0}, "mean_difference": 0.287, "mean_absolute_difference_as_percent_of_the_mean_size": 12.5, "mean_absolute_difference_in_changes_between_members_as_percent_of_their_mean_size": 23.2}}}, {"quantity": "the change of work function, in eV", "methods_and_checks": ["Plane-wave PAW DFT in VASP 6.6.1, at 0 K with no vibrations. rev-vdW-DF2 relaxed the structures, and r²SCAN+rVV10, optB88-vdW and BEEF-vdW are single points on those. These calculations missed our marks against measured monolayers, as their changes of work function are off by 69 to 87%, mostly too negative, and their energies are unchecked. A second, harder search of 55 random layers found a packing over 0.1 eV lower for 3 of them, by up to 0.3 eV (16%). It moved their changes of work function, which depend strongly on the packing, by about 0.14 eV (12%) on average, and by up to 1.6 eV."], "members": [{"member": "R–COOH → RCOO* + H*", "rev-vdW-DF2": -0.21, "r²SCAN+rVV10": -0.22, "optB88-vdW": -0.2, "BEEF-vdW": -0.12}, {"member": "R–NH₂ → RNH₂*", "rev-vdW-DF2": -0.65, "r²SCAN+rVV10": -0.66, "optB88-vdW": -0.65, "BEEF-vdW": -0.61}, {"member": "R–OH → RO* + H*", "rev-vdW-DF2": -0.5, "r²SCAN+rVV10": -0.47, "optB88-vdW": -0.49, "BEEF-vdW": -0.41}, {"member": "R–PO(OH)₂ → RPO₃H* + H*", "rev-vdW-DF2": 0.25, "r²SCAN+rVV10": 0.27, "optB88-vdW": 0.27, "BEEF-vdW": 0.33}, {"member": "R–SH → RS* + H*", "rev-vdW-DF2": 0.23, "r²SCAN+rVV10": 0.3, "optB88-vdW": 0.23, "BEEF-vdW": 0.3}, {"member": "R–SO₃H → RSO₃* + H*", "rev-vdW-DF2": -0.15, "r²SCAN+rVV10": -0.13, "optB88-vdW": -0.14, "BEEF-vdW": -0.03}], "agreement": {"margin": 0.3, "all methods": {"on_each_member's_sign": {"agree": 2, "disagree": 0, "too_close_to_tell": 4}, "on_each_pair's_order": {"agree": 11, "disagree": 0, "too_close_to_tell": 4}}, "r²SCAN+rVV10 against rev-vdW-DF2": {"on_each_member's_sign": {"agree": 2, "disagree": 0, "too_close_to_tell": 4}, "on_each_pair's_order": {"agree": 11, "disagree": 0, "too_close_to_tell": 4}, "mean_difference": 0.02, "mean_absolute_difference_as_percent_of_the_mean_size": 8.0, "mean_absolute_difference_in_changes_between_members_as_percent_of_their_mean_size": 7.7}, "optB88-vdW against rev-vdW-DF2": {"on_each_member's_sign": {"agree": 2, "disagree": 0, "too_close_to_tell": 4}, "on_each_pair's_order": {"agree": 11, "disagree": 0, "too_close_to_tell": 4}, "mean_difference": 0.00833, "mean_absolute_difference_as_percent_of_the_mean_size": 2.5, "mean_absolute_difference_in_changes_between_members_as_percent_of_their_mean_size": 1.9}, "BEEF-vdW against rev-vdW-DF2": {"on_each_member's_sign": {"agree": 2, "disagree": 0, "too_close_to_tell": 4}, "on_each_pair's_order": {"agree": 11, "disagree": 0, "too_close_to_tell": 4}, "mean_difference": 0.0817, "mean_absolute_difference_as_percent_of_the_mean_size": 24.6, "mean_absolute_difference_in_changes_between_members_as_percent_of_their_mean_size": 7.0}}}]}